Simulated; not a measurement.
{"formula": "LaTiRh", "space_group": "P4/nmm", "property": "Bader charges", "method": {"name": "r²SCAN, with Bader's analysis of the density", "program": "our DFT code", "known_error": "In our tests on over 100 crystals, our DFT code's and VASP's mean charges of an element differed by 0.01 e in the median, and by about 0.3 e at most, in perchlorates, where our DFT code's match a calculation with all the electrons."}, "notes": ["A Bader charge is not an oxidation state: in a salt it's usually smaller, and in an alloy it also counts how the atoms share the space.", "Our own script averages the atoms' charges, and gives any maximum of the density on a bond between two like atoms of a non-metal or metalloid to those atoms.", "Electrons between the atoms, as in an electride, count as an atom's unless the density has a maximum there."], "values": {"mean_charges_e": {"La": 1.04, "Ti": 1.22, "Rh": -2.26}, "mean_basin_volumes_Å3": {"La": 25.3, "Ti": 11.7, "Rh": 29.4}}, "structure": {"origin_choice": 2, "cell": {"a": 4.49, "c": 6.59}, "sites": [["La", "2c", 0.25, 0.25, 0.3729], ["Ti", "2a", 0.75, 0.25, 0], ["Rh", "2c", 0.25, 0.25, 0.8162]], "relaxed_in": "r²SCAN", "starting_structure": "a guess, made by putting other elements into a known structure and scaling its cell"}, "ground_state": {"method": "r²SCAN", "program": "our DFT code", "energy_above_hull_meV_per_atom": 57, "magnetic_order": "none"}, "run_times": {"this_property": ["Our DFT code, r²SCAN single point with Bader charges (6 atoms, 640 k-points): 20 s on 4 vCPUs (AMD EPYC)."]}}